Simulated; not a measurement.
{"material": "I4/mmm Ba₂SnO₄(001) on Pn-3m SiC₂N₄(100)", "family": "junctions of semiconductors and insulators", "design": {"substrate": "SiC2N4", "film": "Ba2SnO4", "fit": 1}, "method": "One abrupt interface between two stoichiometric slabs in vacuum, at 0 K, with the film strained to the substrate. Indices are on the axes of each space group's standard setting. Each crystal was relaxed beforehand in r²SCAN+rVV10 in VASP. The learned potential PET-MAD ranked its faces and endings, and with D3 chose the arrangement, and but for magnetic metals and some other magnets set the film's thinning and inner displacements and each slab's far face, which DFT holds as they are. r²SCAN+rVV10 in our DFT code (PAW, 480 eV, dipole correction) relaxed up to 6 Å on each side of the interface, and the same atoms of each slab alone, for up to three pairs of endings. The values are those of the pair with the highest work of separation less the cost of its two cuts, which is the potential's less what the bare slabs gain in DFT. Band edges are those of the unstrained bulk crystals in HSE06, plus any spin–orbit shift from r²SCAN in VASP, lined up by the atoms' potentials in each slab's middle, and followed to the interface along any field there.", "check_against_measurements": {"summary": "The valence offsets were compared with published measurements on 103 pairs, whatever face was measured, and the conduction offsets on 40, many of them derived from measured gaps. They were 0.91 and 0.93 eV off (root mean square). Half of the valence offsets were within 0.38 eV, but 19 missed by over 1 eV, and the worst by 3.9 eV. Sorted afterwards, those with a face that is said to be made neutral by a partly filled plane, or with a warning of a field, did no better than predicting no change, and those with a gap of over 6 eV were about 1.2 eV off. The work and the dipole are unchecked. About a fifth of the library was added after this comparison: most of its magnets, ordered alloys and semimetals, every crystal of over 24 atoms, and those with Pr, Nd or a noble gas.", "properties": {"valence offset": {"bar": "missed, with a mean error in a change of 0.92 eV, against a bar of 0.35 and 1.76 for predicting no change", "least_change_taken_as_resolved": "0.95 eV"}, "conduction offset": {"bar": "missed, with a mean error in a change of 0.70 eV, against a bar of 0.35 and 1.42 for predicting no change", "least_change_taken_as_resolved": "0.95 eV"}}}, "known_limit": "Our DFT code often warns that a k-mesh, which is shifted off Γ, lacks the crystal's symmetry. For 107 bulk crystals with that warning, the HSE06 gaps were within 0.1 eV of VASP's. Its effect on the slabs is untested.", "warnings": ["Nothing tests how far the two crystals would react in time, or whether this interface could be grown. Other faces, endings or oxygen contents can give very different values."], "caution": "Some of these results are doubtful; see the notes after them.", "substrate": {"formula": "SiC2N4", "space_group": "Pn-3m", "lattice_lengths_A": [6.639, 6.639, 6.639], "face": "(100)", "cells_in_the_ending": 1, "outer_planes_before_relaxing": "N, C at 0.7 Å, N at 1.4 Å, Si at 2.4 Å (the cut goes through a plane of N₂, and leaves it partly filled, with N)", "on_the_relaxed_bare_face": "each element's outermost atom lies at a depth of 0.0 Å for N, 0.0 Å for C and 0.8 Å for Si", "hse06_gap_eV": 5.56, "r2scan_rvv10_gap_without_spin_orbit_coupling_eV": 4.79, "spin_orbit_coupling_included": false, "bare_ionisation_energy_eV": 7.44, "bare_electron_affinity_eV": 1.87}, "film": {"formula": "Ba2SnO4", "space_group": "I4/mmm", "lattice_lengths_A": [4.144, 4.144, 13.277], "face": "(001)", "cells_in_the_ending": 1, "outer_planes_before_relaxing": "BaO, SnO₂ at 2.1 Å", "on_the_relaxed_bare_face": "each element's outermost atom lies at a depth of 0.0 Å for O, 0.1 Å for Ba and 2.0 Å for Sn", "note": "The lattice lengths are the unstrained crystal's, and the bare levels the strained film's.", "hse06_gap_eV": 4.42, "r2scan_rvv10_gap_without_spin_orbit_coupling_eV": 3.47, "spin_orbit_coupling_included": true, "bare_ionisation_energy_eV": 4.93, "bare_electron_affinity_eV": 0.51}, "fit": "5 cells of Ba₂SnO₄(001) on 2 of SiC₂N₄(100), with [120] along [011], in 88.2 Å² and 189 atoms; the film is strained by +1.3% and +1.3% in the plane and −0.7% along its normal", "values": {"valence_offset_eV": -0.09, "conduction_offset_eV": -1.23, "work_of_separation_J_per_m2": 0.64, "shortest_distance_across_A": 1.58, "interface_dipole_eV": -2.6, "alignment": "between types I and II, as the two valence edges are nearly level"}, "standard_errors": {}, "definitions": {"valence_offset_eV": "The film's valence edge less the substrate's.", "conduction_offset_eV": "The film's conduction edge less the substrate's.", "work_of_separation_J_per_m2": "The energy to part the interface into two relaxed slabs, with the film still strained.", "shortest_distance_across_A": "The shortest distance between an atom of the substrate and one of the film.", "interface_dipole_eV": "How far joining raises the film's levels against the substrate's, from where a common vacuum level puts them."}, "search": ["the learned potential PET-MAD, with D3's dispersion, relaxed 32 placings, and has a work of separation of −0.32 J/m² for this one", "SiC₂N₄ ends, before relaxing and in one cell of its face, in N, C at 0.7 Å, N at 1.4 Å, Si at 2.4 Å (the cut goes through a plane of N₂, and leaves it partly filled, with N)", "Ba₂SnO₄ ends, before relaxing and in one cell of its face, in BaO, SnO₂ at 2.1 Å"], "other_endings": [], "bonding": "shortest distance across 1.58 Å (O–Si, the film's atom first); contacts within 1.17 times their covalent radii and 0.7 Å of both atoms' shortest: O–Si 1.1 per nm² at 1.58 Å, Ba–N 5.7 per nm² at 2.88–3.31 Å, Ba–C 2.3 per nm² at 3.00–3.32 Å", "structure": {"cell_A": [[6.639, 6.639, 0.0], [-6.639, 6.639, 0.0], [0.0, 0.0, 51.84]], "symbols": "N C N Si N N C C N N Si N N C C N N Si N N C C N N Si N N C C N N Si N N C C N N Si N C N N C N Si N N C C N N Si N N C C N N Si N N C C N N Si N N C C N N Si N N C C N N Si N C N O Ba Sn O O Ba O O Ba Sn O O Ba O O Ba Sn O O Ba O O Ba Sn O O Ba O O Ba Sn O O Ba O O Ba Sn O O Ba O O Ba Sn O O Ba O O Ba Sn O O Ba O O Ba Sn O O Ba O O Ba Sn O O Ba O O Ba Sn O O Ba O O Ba Sn O O Ba O O Ba Sn O O Ba O O Ba Sn O O Ba O O Ba Sn O O Ba O", "substrate_atoms": 84, "positions_from_the_learned_potential_A": [[-0.39, 6.99, 6.79], [-0.68, 7.79, 7.61], [-0.92, 8.73, 8.47], [-2.16, 9.02, 9.42], [-3.49, 8.05, 9.66], [-2.28, 10.46, 10.28], [-4.54, 7.9, 10.25], [-1.53, 11.42, 10.43], [1.06, 1.09, 10.8], [5.75, 5.76, 10.61], [-6.58, 6.68, 11.68], [-0.97, 7.61, 12.61], [0.97, 5.67, 12.61], [-1.66, 8.3, 13.31], [1.66, 4.98, 13.31], [-2.35, 8.99, 14.0], [2.35, 4.29, 14.0], [3.32, 3.32, 14.97], [2.35, 2.35, 15.93], [4.29, 4.29, 15.93], [1.66, 1.66, 16.63], [4.98, 4.98, 16.63], [0.97, 0.97, 17.32], [5.67, 5.67, 17.32], [0.0, 0.0, 18.29], [-0.97, 7.61, 19.25], [0.97, 5.67, 19.25], [-1.66, 8.3, 19.95], [1.66, 4.98, 19.95], [-2.35, 8.99, 20.64], [2.35, 4.29, 20.64], [3.31, 3.31, 21.56], [2.33, 2.36, 22.6], [4.23, 4.32, 22.59], [-4.97, 8.11, 23.02], [-1.32, 11.16, 23.03], [-5.74, 7.23, 23.41], [-0.21, 11.3, 23.52], [-5.68, 5.7, 24.0], [1.93, 5.31, 25.04], [3.12, 5.79, 25.17], [4.24, 6.15, 25.3], [6.25, 6.99, 6.79], [-0.68, 1.15, 7.61], [-0.92, 2.09, 8.47], [-2.16, 2.38, 9.42], [3.15, 8.05, 9.66], [-2.28, 3.82, 10.28], [2.1, 7.9, 10.25], [-1.53, 4.78, 10.43], [1.06, 7.73, 10.8], [-0.89, 5.76, 10.61], [0.05, 6.68, 11.68], [5.67, 7.61, 12.61], [-5.67, 5.67, 12.61], [-1.66, 1.66, 13.31], [-4.98, 4.98, 13.31], [-2.35, 2.35, 14.0], [-4.29, 4.29, 14.0], [-3.32, 3.32, 14.97], [2.35, 8.99, 15.93], [-2.35, 4.29, 15.93], [1.66, 8.3, 16.63], [-1.66, 4.98, 16.63], [0.97, 7.61, 17.32], [-0.97, 5.67, 17.32], [0.0, 6.64, 18.29], [5.67, 7.61, 19.25], [-5.67, 5.67, 19.25], [-1.66, 1.66, 19.95], [-4.98, 4.98, 19.95], [-2.35, 2.35, 20.64], [-4.29, 4.29, 20.64], [3.23, 9.87, 21.55], [2.15, 8.79, 22.31], [-2.5, 4.07, 22.73], [1.47, 7.88, 22.63], [-1.54, 4.42, 23.33], [0.68, 6.97, 22.91], [-0.57, 4.73, 24.03], [0.77, 5.7, 23.97], [-4.49, 5.13, 24.96], [2.11, 10.48, 25.17], [2.11, 9.32, 25.35], [-2.64, 3.25, 45.05], [5.33, 7.23, 44.93], [-2.64, 3.25, 43.02], [3.33, 7.9, 43.02], [-0.65, 2.58, 43.02], [5.32, 7.23, 41.1], [-2.64, 3.25, 40.96], [5.33, 7.23, 38.5], [-2.64, 3.25, 38.36], [5.33, 7.23, 36.44], [-0.65, 2.58, 36.44], [3.33, 7.89, 36.44], [0.01, 11.21, 34.52], [5.33, 7.23, 34.38], [-2.66, 3.25, 31.95], [5.33, 7.23, 31.76], [-2.63, 3.26, 29.89], [3.34, 7.9, 29.9], [-0.64, 2.59, 29.95], [5.28, 7.27, 27.87], [-0.02, 11.22, 27.85], [1.34, 1.92, 45.05], [-3.97, 5.91, 44.93], [1.34, 1.92, 43.02], [-5.96, 6.57, 43.02], [-3.31, 7.9, 43.02], [-3.97, 5.9, 41.1], [1.34, 1.92, 40.96], [-3.97, 5.9, 38.5], [1.34, 1.92, 38.36], [-3.97, 5.9, 36.44], [-3.3, 7.89, 36.44], [-5.96, 6.57, 36.44], [-2.64, 3.25, 34.52], [-3.97, 5.9, 34.38], [1.38, 1.89, 31.93], [-3.98, 5.92, 31.76], [1.34, 1.92, 29.86], [-5.95, 6.57, 29.88], [-3.3, 7.9, 29.82], [-3.96, 5.9, 27.91], [-2.55, 3.28, 27.89], [2.67, 5.91, 45.05], [-2.64, 9.89, 44.93], [2.67, 5.9, 43.02], [2.01, 3.91, 43.02], [4.66, 5.24, 43.02], [-2.65, 9.89, 41.1], [2.67, 5.91, 40.96], [-2.64, 9.89, 38.5], [2.67, 5.9, 38.36], [-2.64, 9.89, 36.44], [4.66, 5.24, 36.44], [2.01, 3.91, 36.44], [-1.31, 7.23, 34.52], [-2.64, 9.89, 34.38], [2.69, 5.9, 31.97], [-2.64, 9.87, 31.76], [2.66, 5.91, 29.92], [2.01, 3.9, 29.91], [4.66, 5.24, 29.9], [-2.64, 9.98, 27.9], [-1.25, 7.15, 27.85], [0.01, 11.22, 45.05], [1.34, 8.56, 44.93], [0.01, 11.22, 43.02], [-0.65, 9.22, 43.02], [2.0, 10.55, 43.02], [1.34, 8.56, 41.1], [0.02, 11.22, 40.96], [1.34, 8.56, 38.5], [0.02, 11.22, 38.36], [1.34, 8.56, 36.44], [2.01, 10.55, 36.44], [-0.65, 9.22, 36.44], [2.67, 5.9, 34.52], [1.34, 8.56, 34.38], [0.03, 11.21, 31.93], [1.33, 8.58, 31.76], [0.01, 11.22, 29.86], [-0.66, 9.23, 29.87], [2.01, 10.55, 29.86], [1.33, 8.52, 27.92], [2.62, 5.89, 27.92], [-1.31, 7.23, 45.05], [0.01, 4.58, 44.93], [-1.32, 7.23, 43.02], [-1.98, 5.24, 43.02], [0.68, 6.57, 43.02], [0.01, 4.58, 41.1], [-1.31, 7.24, 40.96], [0.02, 4.57, 38.5], [-1.31, 7.23, 38.36], [0.02, 4.57, 36.44], [0.68, 6.57, 36.44], [-1.98, 5.24, 36.44], [1.34, 1.92, 34.52], [0.02, 4.57, 34.38], [-1.35, 7.27, 31.94], [0.01, 4.57, 31.77], [-1.31, 7.23, 29.87], [-1.98, 5.25, 29.94], [0.67, 6.56, 29.97], [0.02, 4.57, 27.9], [1.3, 1.94, 27.84]], "relaxed_positions_A": [[-0.39, 6.99, 6.79], [-0.68, 7.79, 7.61], [-0.92, 8.73, 8.47], [-2.16, 9.02, 9.42], [-3.49, 8.05, 9.66], [-2.28, 10.46, 10.28], [-4.54, 7.9, 10.25], [-1.53, 11.42, 10.43], [1.06, 1.09, 10.8], [5.75, 5.76, 10.61], [-6.58, 6.68, 11.68], [-0.97, 7.61, 12.61], [0.97, 5.67, 12.61], [-1.66, 8.3, 13.31], [1.66, 4.98, 13.31], [-2.35, 8.99, 14.0], [2.35, 4.29, 14.0], [3.32, 3.32, 14.97], [2.35, 2.35, 15.93], [4.29, 4.29, 15.93], [1.66, 1.66, 16.63], [4.98, 4.98, 16.63], [0.97, 0.97, 17.32], [5.67, 5.67, 17.32], [0.0, 0.0, 18.29], [-0.97, 7.61, 19.25], [0.97, 5.67, 19.25], [-1.66, 8.3, 19.95], [1.66, 4.98, 19.95], [-2.35, 8.99, 20.64], [2.35, 4.29, 20.64], [3.13, 3.13, 21.6], [2.11, 1.95, 22.29], [3.87, 3.99, 22.87], [-4.85, 7.59, 22.89], [-1.92, 11.44, 23.16], [-5.16, 6.58, 23.49], [-1.11, 12.27, 23.5], [-6.27, 5.6, 24.37], [1.03, 6.05, 24.99], [2.18, 6.63, 25.02], [3.19, 7.24, 25.13], [6.25, 6.99, 6.79], [-0.68, 1.15, 7.61], [-0.92, 2.09, 8.47], [-2.16, 2.38, 9.42], [3.15, 8.05, 9.66], [-2.28, 3.82, 10.28], [2.1, 7.9, 10.25], [-1.53, 4.78, 10.43], [1.06, 7.73, 10.8], [-0.89, 5.76, 10.61], [0.05, 6.68, 11.68], [5.67, 7.61, 12.61], [-5.67, 5.67, 12.61], [-1.66, 1.66, 13.31], [-4.98, 4.98, 13.31], [-2.35, 2.35, 14.0], [-4.29, 4.29, 14.0], [-3.32, 3.32, 14.97], [2.35, 8.99, 15.93], [-2.35, 4.29, 15.93], [1.66, 8.3, 16.63], [-1.66, 4.98, 16.63], [0.97, 7.61, 17.32], [-0.97, 5.67, 17.32], [0.0, 6.64, 18.29], [5.67, 7.61, 19.25], [-5.67, 5.67, 19.25], [-1.66, 1.66, 19.95], [-4.98, 4.98, 19.95], [-2.35, 2.35, 20.64], [-4.29, 4.29, 20.64], [3.21, 9.85, 21.58], [2.15, 8.69, 22.17], [-2.63, 4.06, 22.82], [1.36, 7.8, 22.21], [-2.07, 4.99, 23.34], [0.52, 6.91, 22.34], [-1.55, 5.9, 23.96], [-0.09, 6.79, 23.95], [-5.78, 3.93, 24.33], [0.28, 9.5, 24.36], [-0.3, 8.43, 24.5], [-2.73, 3.37, 44.59], [5.23, 7.36, 44.47], [-2.74, 3.37, 42.56], [3.24, 8.02, 42.56], [-0.74, 2.71, 42.56], [5.23, 7.35, 40.64], [-2.73, 3.37, 40.5], [5.23, 7.35, 38.04], [-2.73, 3.37, 37.9], [5.23, 7.35, 35.98], [-0.74, 2.7, 35.98], [3.24, 8.02, 35.98], [-0.08, 11.34, 34.06], [5.23, 7.35, 33.92], [-2.87, 3.36, 31.41], [5.22, 7.39, 31.28], [-2.75, 3.39, 29.35], [3.22, 8.02, 29.33], [-0.76, 2.7, 29.48], [5.17, 7.53, 27.2], [0.29, 12.65, 25.9], [1.25, 2.04, 44.59], [-4.06, 6.03, 44.47], [1.25, 2.04, 42.56], [-6.05, 6.69, 42.56], [-3.4, 8.02, 42.56], [-4.07, 6.03, 40.64], [1.25, 2.05, 40.5], [-4.06, 6.02, 38.04], [1.25, 2.04, 37.9], [-4.06, 6.02, 35.98], [-3.4, 8.02, 35.98], [-6.05, 6.69, 35.98], [-2.73, 3.37, 34.06], [-4.06, 6.02, 33.92], [1.22, 1.86, 31.45], [-4.04, 6.05, 31.29], [1.22, 2.03, 29.4], [-6.05, 6.62, 29.22], [-3.4, 8.03, 29.37], [-3.95, 6.08, 27.3], [-2.64, 3.44, 27.36], [2.58, 6.03, 44.59], [-2.73, 10.01, 44.47], [2.58, 6.03, 42.56], [1.91, 4.04, 42.56], [4.57, 5.36, 42.56], [-2.74, 10.01, 40.64], [2.58, 6.03, 40.5], [-2.73, 10.01, 38.04], [2.58, 6.03, 37.9], [-2.73, 10.01, 35.98], [4.57, 5.36, 35.98], [1.91, 4.03, 35.98], [-1.41, 7.35, 34.06], [-2.73, 10.01, 33.92], [2.71, 6.08, 31.48], [-2.73, 9.96, 31.32], [2.6, 6.0, 29.46], [1.93, 4.01, 29.64], [4.66, 5.33, 29.27], [-2.97, 10.0, 27.39], [-1.4, 7.26, 27.38], [-0.08, 11.34, 44.59], [1.25, 8.68, 44.47], [-0.08, 11.34, 42.56], [-0.74, 9.35, 42.56], [1.91, 10.67, 42.56], [1.25, 8.68, 40.64], [-0.08, 11.34, 40.5], [1.25, 8.68, 38.04], [-0.08, 11.34, 37.9], [1.25, 8.68, 35.98], [1.92, 10.67, 35.98], [-0.74, 9.34, 35.98], [2.58, 6.02, 34.06], [1.25, 8.68, 33.92], [-0.03, 11.3, 31.52], [1.28, 8.67, 31.29], [-0.06, 11.34, 29.53], [-0.72, 9.44, 29.16], [1.83, 10.7, 29.15], [1.34, 8.39, 27.3], [2.49, 5.82, 27.51], [-1.41, 7.36, 44.59], [-0.08, 4.7, 44.47], [-1.41, 7.35, 42.56], [-2.07, 5.36, 42.56], [0.58, 6.69, 42.56], [-0.08, 4.7, 40.64], [-1.41, 7.36, 40.5], [-0.08, 4.7, 38.04], [-1.41, 7.35, 37.9], [-0.08, 4.7, 35.98], [0.59, 6.69, 35.98], [-2.07, 5.36, 35.98], [1.25, 2.04, 34.06], [-0.08, 4.7, 33.92], [-1.4, 7.5, 31.42], [-0.11, 4.7, 31.28], [-1.4, 7.37, 29.37], [-2.09, 5.38, 29.5], [0.59, 6.7, 29.48], [-0.07, 4.74, 27.34], [1.29, 2.24, 27.42]], "largest_force_eV_per_A": 0.046}, "notes_on_the_results": {"warnings": ["SiC₂N₄'s bare levels, and so the dipole, are those of its partly filled plane, and may be far from a real surface's. So may the line-up, where the crystals hardly bond.", "The joined cell has rearranged, moving an atom of N in SiC₂N₄ by 4.6 Å and an atom of O in Ba₂SnO₄ by 2.0 Å, and another search could end elsewhere.", "The crystals have begun to react or mix, and the values include that. These atoms have lost at least half of their shortest bonds to their own crystal, and are bonded to the other: 1 O of Ba₂SnO₄ (from Sn to Si).", "Alone, the slab of SiC₂N₄ has rearranged, moving an atom of N by 3.6 Å. Its bare levels are that slab's, and the work is measured against it.", "In the joined cell, through much of the slab of SiC₂N₄, some distances between neighbours have changed by about 1.0 Å beyond any strain, so it may no longer have the structure that is named."]}, "run_times": ["structure search with the learned potential PET-MAD and D3 (189 atoms): 831 s on 16 vCPUs (AMD EPYC).", "r²SCAN+rVV10 potentials and edges of a bulk crystal in our DFT code, 2 runs (7 to 14 atoms): 5 s each on 16 vCPUs (AMD EPYC).", "HSE06 band edges of a bulk crystal in our DFT code, 2 runs (7 to 14 atoms): 7 to 8 s each on 16 vCPUs (AMD EPYC, Intel Xeon).", "r²SCAN+rVV10 relaxation of a slab in our DFT code, 5 runs (84 to 189 atoms): 53 to 1,780 s each on 16 vCPUs (AMD EPYC).", "r²SCAN+rVV10 single point of a slab in our DFT code, 3 runs (84 to 189 atoms): 16 to 75 s each on 16 vCPUs (AMD EPYC)."]}